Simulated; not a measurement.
{"formula": "Sr2Pd3Bi4", "space_group": "I4/mmm", "property": "orbital make-up of the electronic states", "method": {"name": "r²SCAN+rVV10, with Löwdin's projections of the states", "program": "our DFT code", "known_error": "In our tests on 61 crystals, our DFT code and VASP agreed within 0.05 eV on a centre and 1 point on a share nine times in ten, but another choice of orbitals often changes a share by 10 to 60% of itself, and typically moves a centre by 0.1 eV, or by 0.3 for an early metal's d and 0.7 for a metal's p."}, "notes": ["Our DFT code projects the states on free atoms' orbitals, made orthogonal by Löwdin's method, and our own script averages over energy, so counts and shares are approximate.", "A shell's centre is the mean energy of the middle 80% of its filled states, over all its element's atoms, and its marks are the means around their 10% and 90% points. Its count includes its share of the bonds, so a formally empty shell has one too.", "Energies are from the Fermi level, and states are counted down to −12 eV, or −17 for Bi 6s and Bi 6p. A shell may have gaps between its marks, so its centre is a mean and needn't be a level. Weight in a distant band can pull a mark far out, and the centre too.", "Densities of states are of both spins, and are converged to about 5%, except beside narrow peaks and in dips. Those at the Fermi level are averaged over about 0.1 eV, so beside a steep edge they take in its tail.", "The rest of the states lies in shells that aren't named, such as most elements' outer s, or in no orbital, as between the atoms. Most metals' empty p shells aren't projected on, so their neighbours' counts and shares take in part of that weight.", "The empty d shell of Sr is projected on for the shares, and not for the counts.", "The d shell of Sr is wide enough to take in part of the neighbours' states, so its weight at the Fermi level can be too high.", "These states are calculated without spin–orbit coupling, which would split Bi 6p."], "structure": {"cell": {"a": 4.723, "c": 42.584}, "sites": [["Sr", "4e", 0, 0, 0.0548], ["Sr", "4e", 0, 0, 0.1874], ["Pd", "4c", 0, 0.5, 0], ["Pd", "4d", 0, 0.5, 0.25], ["Pd", "4e", 0, 0, 0.3458], ["Bi", "4e", 0, 0, 0.2824], ["Bi", "4e", 0, 0, 0.4626], ["Bi", "8g", 0, 0.5, 0.1199]], "relaxed_in": "r²SCAN+rVV10", "starting_structure": "a guess, made by putting other elements into another crystal's structure, and relaxing or resizing it with learned potentials"}, "values": {"filled_shells": {"Pd 4d": {"electrons_per_atom": 9.4, "centre_eV": -3.07, "lower_mark_eV": -4.3, "upper_mark_eV": -1.7}, "Bi 6s": {"electrons_per_atom": 1.8, "centre_eV": -11.2, "lower_mark_eV": -12.3, "upper_mark_eV": -6.3}, "Bi 6p": {"electrons_per_atom": 3.6, "centre_eV": -2.87, "lower_mark_eV": -4.9, "upper_mark_eV": -0.7}}, "states_at_the_fermi_level_per_eV_per_atom": 0.4, "mean_states_per_eV_per_atom_in_ranges_from_the_fermi_level": {"−1.5 to 0 eV": 0.55, "−0.3 to 0 eV": 0.35, "0 to 0.3 eV": 0.48, "0 to 1.5 eV": 0.35}, "shares_at_the_fermi_level_percent": {"Bi 6p": 51, "Pd 4d": 21, "Sr 4d": 18, "Bi 6s": 3, "the rest": 6}, "states_at_the_fermi_level_per_eV_per_atom_of_its_element": {"Sr 4d": 0.33, "Pd 4d": 0.25, "Bi 6s": 0.029, "Bi 6p": 0.46}}, "ground_state": {"method": "r²SCAN+rVV10", "program": "our DFT code", "energy_above_hull_meV_per_atom": 0, "magnetic_order": "none"}, "notes_on_the_results": {"notes": ["Within 1.5 eV of the Fermi level the density of states, per eV and atom and averaged over about 0.1 eV, is highest (0.82) at −1.15 eV. Within 1.5 eV of the Fermi level it is lowest (0.20) at the upper end of that range."]}, "run_times": {"this_property": ["Our DFT code, r²SCAN+rVV10 single point with density of states, 2 runs (18 atoms, 8×8×8 k-mesh, 14×14×14 k-mesh for the density of states): 2.5 to 2.6 min each on 16 vCPUs (AMD EPYC).", "Of these, the runs added for the analysis of the shells (methods run: r²SCAN+rVV10) used 40 vCPU-minutes.", "Of these, the runs added for the analysis of the Fermi level (methods run: r²SCAN+rVV10) used 42 vCPU-minutes.", "A calculation may also rest on runs that weren't added for it."]}}